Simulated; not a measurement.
{"formula": "La2Rh3Au4", "space_group": "Fmmm", "property": "Bader charges", "method": {"name": "r²SCAN, with Bader's analysis of the density", "program": "our DFT code", "known_error": "In our tests on over 100 crystals, our DFT code's and VASP's mean charges of an element differed by 0.01 e in the median, and by about 0.3 e at most, in perchlorates, where our DFT code's match a calculation with all the electrons."}, "notes": ["A Bader charge is not an oxidation state: in a salt it's usually smaller, and in an alloy it also counts how the atoms share the space.", "Our own script averages the atoms' charges, and gives any maximum of the density on a bond between two like atoms of a non-metal or metalloid to those atoms.", "Electrons between the atoms, as in an electride, count as an atom's unless the density has a maximum there.", "The values leave out spin–orbit coupling.", "The remaining notes are on the crystal's structure and ground state.", "The magnetic orders were compared without spin–orbit coupling, which is strong on Rh, and can change which is lowest.", "r²SCAN can give a metal moments that are too large, or that the real one lacks, and can choose the wrong order."], "caution": "The crystal's structure or ground state is in some doubt; see the notes after the results.", "structure": {"cell": {"a": 5.435, "b": 9.311, "c": 13.928}, "sites": [["La", "8i", 0, 0, 0.3745], ["Rh", "4a", 0, 0, 0], ["Rh", "8e", 0.25, 0.25, 0], ["Au", "16m", 0, 0.1625, 0.1686]], "relaxed_in": "r²SCAN", "starting_structure": "a guess, made by putting other elements into another crystal's structure, and relaxing or resizing it with learned potentials"}, "values": {"mean_charges_e": {"La": 1.63, "Rh": -0.33, "Au": -0.57}, "mean_basin_volumes_Å3": {"La": 19.5, "Rh": 17.1, "Au": 21.5}}, "ground_state": {"method": "r²SCAN", "program": "our DFT code", "energy_above_hull_meV_per_atom": 0, "magnetic_order": "ferromagnetic", "kind_of_order_is_decided_in_this_method": false}, "notes_on_the_results": {"notes": ["The remaining notes are on the crystal's structure and ground state.", "The magnetic order is undecided, since the lowest states are too close to rank with confidence."]}, "run_times": {"this_property": ["Our DFT code, r²SCAN single point with Bader charges (9 atoms, 600 k-points, spin-polarised): 39 s on 16 vCPUs (AMD EPYC)."]}}